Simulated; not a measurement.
{"reaction": "SiCl4 + CH3CH(CH3)OH → SiCl3OCH(CH3)2 + HCl", "what": "Protolysis in the gas: the CH3CH(CH3)O of CH3CH(CH3)OH takes the place of Cl on Si, and that leaves with its H.", "about": "One reaction of two uncharged molecules in the gas. The first is a precursor for atomic layer or chemical vapour deposition, a fragment of one or the product of its earlier exchanges, and the other a co-reactant, etchant, by-product or radical that it may meet. Such reactions run where doses overlap, and are only analogues of those on a surface. The reaction was listed by rule, so the same pair may react faster in another way, and its molecules may never have been made. Each is taken as a monomer, though some, such as BH3 and many of Al's, dimerise. Formulas show which atoms are joined, and no multiple bonds.", "method": {"program": "PySCF 2.15.1, in Gaussian basis sets with density fitting. Elements beyond Kr have scalar-relativistic core potentials, and lighter ones no relativity.", "search": "The learned potential OrbMol-v2 searched each molecule's shapes, conformers and spins. It sought the path from random guesses with the bonds half made, and by drawing the free molecules together, and followed each saddle down on both sides. Isomers of one complex are taken to interconvert freely.", "structures": "The lowest few forms of each molecule and the lowest path's saddles were relaxed in ωB97X-D3(BJ), in def2-TZVP with def2-SVP on C and H. So were that path's intermediates, and the reactants' complex and the deepest one where the potential binds them by over 34 kJ/mol, in one whole spin. That functional also gave the harmonic vibrations (by finite differences), the dipoles, the Mayer bond orders and the Hirshfeld charges, whose free atoms are spherical, spin-restricted Hartree–Fock ones.", "energies": "Single points on those structures in def2-TZVPD, with no counterpoise correction. ωB97M-V is the main method, and each molecule has the spin that is lowest in it. Open shells are unrestricted, and so is a singlet saddle, pair's complex or molecule with a partly filled d shell, where ωB97X-D3(BJ) finds that lower. Those states were tested for stability only in that functional, from which the others start. The d⁰ molecules of Cr, Ru and Os were tested too, unless a doubt says otherwise, but are taken as open shells only where all four functionals prefer that by 8 kJ/mol or more, since exact exchange favours it. Other singlet molecules are restricted and untested. r²SCAN has no exact exchange, and usually puts barriers too low. Spin–orbit coupling is left out, but for the levels of free O, OH and halogen atoms, which are from separate first-order PBE0 runs in our DFT code.", "CCSD(T)": "On restricted Hartree–Fock orbitals with a frozen core, in def2-TZVPP, plus MP2's change on going to def2-QZVPP. It isn't extrapolated to a complete basis. Transition metals' outer s and p shells, and the d shells of Ga to Br and In to I, are correlated in these valence bases with no counterpoise correction, which overbinds their saddles and complexes (by up to 26 kJ/mol, or 39%, in a few tests in MP2).", "thermal_terms": "Ideal gases at 1 bar, of rigid rotors with unscaled harmonic vibrations, each in one conformer. The entropy of modes under about 100 cm⁻¹ is damped by Grimme's formula. All the methods share these terms.", "rates": "Transition-state theory from the free reactants over each saddle, with Eckart's tunnelling. That is in series with their meeting, as hard spheres 5 Å across, and with the products' parting, by detailed balance with such a meeting (or for a single product, with its falling apart at kT/h). They're forward rates, in the limit of high pressure, with any complex in a steady state. An error of 10 kJ/mol changes one eightfold at 300 °C. The shared entropies' error can be tenfold too, and isn't in the spread."}, "known_errors": ["Against measurements on small molecules, ωB97M-V missed three of our five marks. Its reaction enthalpies are off by 7 kJ/mol on average (8%) in 27 cases with no transition metal, which passed, and by 20 (24%) in 14 with one, which missed. Its 16 rates of abstraction are off threefold on average, which passed. Its 12 other rates are off twentyfold, and their changes between like cases by 106%, which missed. The worst are its only two of transition metals: Ti(NMe2)4 with NH3 is ten million times too slow, for no known reason, and Fe(CO)4 with H2, which changes spin, 20,000 times too fast. Its 20 activation energies are off by 7 kJ/mol (42%), which missed. In that order CCSD(T), which lacks that Ti case, is off by 6%, 16%, elevenfold, eightfold and 21%. Four more cases have no calculated rate. Nearly all the rates are of silanes and germanes, and none is of Mo, W, Ru, Rh or Ir, nor of an exchange between centres, a silylation, an addition to an oxo or a transfer of O.", "In 47 random cases with a rate, most of them small, a separate search from other random starts gave one over ten times higher in 1 (2%), by 300,000 times, and over ten times lower in 2.", "DFT refines only the potential's lowest saddle for a stage, unless that fails. "], "molecules": {"SiCl4": {"spin": "singlet", "reacting_bonds": ["Si–Cl 2.02 Å, order 1.25"], "charges_e": ["Si +0.34"], "dipole_D": 0.01, "symmetry_number": 12}, "CH3CH(CH3)OH": {"spin": "singlet", "reacting_bonds": ["H–O 0.96 Å, order 0.98"], "dipole_D": 1.7, "symmetry_number": 1}, "SiCl3OCH(CH3)2": {"spin": "singlet", "reacting_bonds": ["Si–O 1.61 Å, order 1.30"], "charges_e": ["Si +0.40"], "dipole_D": 2.37, "symmetry_number": 1}, "HCl": {"spin": "singlet", "reacting_bonds": ["H–Cl 1.28 Å, order 0.99"], "dipole_D": 1.26, "symmetry_number": 1}}, "reaction_enthalpy_at_298_K_kJ_mol": {"ωB97M-V": -34.2, "PW6B95-D3(BJ)": -31.3, "PBE0-D3(BJ)": -27.6, "r²SCAN-D4": -32.7, "CCSD(T)": -37.1, "range": "9.5 kJ/mol, 29% of their mean size", "signs": "agree"}, "of_which_zero_point_kJ_mol": -9.4, "reaction_entropy_at_298_K_J_mol_K": -17.3, "ωB97M-V_reaction_free_energy_at_1_bar_kJ_mol": {"100 °C": -27.0, "200 °C": -24.2, "300 °C": -21.3, "400 °C": -18.4}, "paths": [{"whole_spin": "singlet", "tries": 160, "path": "The lowest found. A lower one may exist.", "stages": [{"saddle_between": "the reactants' complex and the products' complex, by descents on the potential, whose saddle is like this one", "imaginary_mode_cm-1": "263i", "enthalpy_over_the_free_reactants_at_298_K_kJ_mol": {"ωB97M-V": 53.0, "PW6B95-D3(BJ)": 54.4, "PBE0-D3(BJ)": 50.1, "r²SCAN-D4": 47.0, "CCSD(T)": 60.3, "range": "13.3 kJ/mol, 25% of their mean size", "signs": "agree"}, "of_which_zero_point_kJ_mol": -2.4, "entropy_at_298_K_J_mol_K": -173.7, "parting": ["Si–Cl 2.60 Å, order 0.51", "H–O 1.08 Å, order 0.59"], "forming": ["Si–O 1.74 Å, order 0.89", "H–Cl 1.69 Å, order 0.39"], "charge_on_the_first_reactants_atoms_e": -0.26, "structure_Å": "Cl 0.00 0.00 0.00; Si -0.41 2.40 -0.92; Cl 1.60 2.64 -0.84; Cl -1.49 2.74 0.74; Cl -0.93 4.05 -2.07; C -1.92 -0.02 -3.88; H -2.06 -0.05 -4.97; H -1.41 -0.95 -3.57; H -2.92 0.01 -3.40; C -1.11 1.20 -3.51; H -1.64 2.12 -3.77; C 0.30 1.21 -4.07; H 0.84 2.12 -3.78; H 0.25 1.18 -5.17; H 0.87 0.34 -3.72; O -1.05 1.22 -2.03; H -0.74 0.34 -1.48"}]}], "rates": {"°C": [100, 200, 300, 400], "log10_rate_constant_cm3_per_molecule_and_s": {"ωB97M-V": [-23.0, -21.3, -20.3, -19.5], "PW6B95-D3(BJ)": [-23.2, -21.5, -20.4, -19.6], "PBE0-D3(BJ)": [-22.6, -21.0, -20.0, -19.2], "r²SCAN-D4": [-22.2, -20.7, -19.7, -19.0], "CCSD(T)": [-24.0, -22.2, -20.9, -20.0], "range": [1.8, 1.5, 1.2, 1.0]}, "ωB97M-V_log10_chance_per_collision": [-13.5, -11.9, -10.9, -10.1], "ωB97M-V_limited_at_300_°C_by": "a saddle", "ωB97M-V_tunnelling_factor_at_the_highest_saddle": [1.0, 1.0, 1.0, 1.0]}, "doubts": ["Some of these results are doubtful; see the notes after them."], "notes_on_the_results": {"doubts": ["On the potential the singlet saddle's descent towards the reactants stops in a strained form, about 38 kJ/mol over them. The way between the two wasn't sought, so the barrier may be higher."]}, "run_times": ["search over shapes, conformers and spins, with the learned potential OrbMol-v2, 4 runs (2 to 15 atoms): 10 to 34 s each on 4 vCPUs (AMD EPYC, Intel Xeon).", "ωB97X-D3(BJ) relaxations and vibrations, and single points in four functionals, in PySCF, 2 runs (5 to 15 atoms): 105 to 989 s each on 8 vCPUs (AMD EPYC).", "ωB97X-D3(BJ) relaxations and vibrations, and single points in four functionals, in PySCF, 2 runs (2 to 12 atoms): 8 to 201 s each on 4 vCPUs (AMD EPYC).", "search for a reaction's path, with the learned potential OrbMol-v2, 2 runs (17 atoms): 679 to 717 s each on 16 vCPUs (AMD EPYC).", "ωB97X-D3(BJ) saddle search and vibrations, and single points in four functionals, in PySCF (17 atoms): 916 s on 8 vCPUs (AMD EPYC).", "CCSD(T) in a triple-zeta basis, and MP2 in that and a quadruple-zeta one, in PySCF (17 atoms): 2,792 s on 32 vCPUs (AMD EPYC).", "CCSD(T) in a triple-zeta basis, and MP2 in that and a quadruple-zeta one, in PySCF, 2 runs (5 to 12 atoms): 164 to 253 s each on 8 vCPUs (AMD EPYC, Intel Xeon).", "CCSD(T) in a triple-zeta basis, and MP2 in that and a quadruple-zeta one, in PySCF (15 atoms): 3,102 s on 16 vCPUs (AMD EPYC).", "CCSD(T) in a triple-zeta basis, and MP2 in that and a quadruple-zeta one, in PySCF (2 atoms): 4 s on 4 vCPUs (AMD EPYC)."]}